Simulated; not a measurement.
{"reaction": "MoOCl3 + SiCl3 → MoOCl2 + SiCl4", "what": "Abstraction in the gas: SiCl3 takes Cl from Mo.", "about": "One reaction of two uncharged molecules in the gas. The first is a precursor for atomic layer or chemical vapour deposition, a fragment of one or the product of its earlier exchanges, and the other a co-reactant, etchant, by-product or radical that it may meet. Such reactions run where doses overlap, and are only analogues of those on a surface. The reaction was listed by rule, so the same pair may react faster in another way, and its molecules may never have been made. Each is taken as a monomer, though some, such as BH3 and many of Al's, dimerise. Formulas show which atoms are joined, and no multiple bonds.", "method": {"program": "PySCF 2.15.1, in Gaussian basis sets with density fitting. Elements beyond Kr have scalar-relativistic core potentials, and lighter ones no relativity.", "search": "The learned potential OrbMol-v2 searched each molecule's shapes, conformers and spins. It sought the path from random guesses with the bonds half made, and by drawing the free molecules together, and followed each saddle down on both sides. Isomers of one complex are taken to interconvert freely.", "structures": "The lowest few forms of each molecule and the lowest path's saddles were relaxed in ωB97X-D3(BJ), in def2-TZVP with def2-SVP on C and H. So were that path's intermediates, and the reactants' complex and the deepest one where the potential binds them by over 34 kJ/mol, in one whole spin. That functional also gave the harmonic vibrations (by finite differences), the dipoles, the Mayer bond orders and the Hirshfeld charges, whose free atoms are spherical, spin-restricted Hartree–Fock ones.", "energies": "Single points on those structures in def2-TZVPD, with no counterpoise correction. ωB97M-V is the main method, and each molecule has the spin that is lowest in it. Open shells are unrestricted, and so is a singlet saddle, pair's complex or molecule with a partly filled d shell, where ωB97X-D3(BJ) finds that lower. Those states were tested for stability only in that functional, from which the others start. The d⁰ molecules of Cr, Ru and Os were tested too, unless a doubt says otherwise, but are taken as open shells only where all four functionals prefer that by 8 kJ/mol or more, since exact exchange favours it. Other singlet molecules are restricted and untested. r²SCAN has no exact exchange, and usually puts barriers too low. Spin–orbit coupling is left out, but for the levels of free O, OH and halogen atoms, which are from separate first-order PBE0 runs in our DFT code.", "CCSD(T)": "On restricted Hartree–Fock orbitals with a frozen core, in def2-TZVPP, plus MP2's change on going to def2-QZVPP. It isn't extrapolated to a complete basis. Transition metals' outer s and p shells, and the d shells of Ga to Br and In to I, are correlated in these valence bases with no counterpoise correction, which overbinds their saddles and complexes (by up to 26 kJ/mol, or 39%, in a few tests in MP2).", "thermal_terms": "Ideal gases at 1 bar, of rigid rotors with unscaled harmonic vibrations, each in one conformer. The entropy of modes under about 100 cm⁻¹ is damped by Grimme's formula. All the methods share these terms.", "rates": "Transition-state theory from the free reactants over each saddle, with Eckart's tunnelling. That is in series with their meeting, as hard spheres 5 Å across, and with the products' parting, by detailed balance with such a meeting (or for a single product, with its falling apart at kT/h). They're forward rates, in the limit of high pressure, with any complex in a steady state. An error of 10 kJ/mol changes one eightfold at 300 °C. The shared entropies' error can be tenfold too, and isn't in the spread."}, "known_errors": ["Against measurements on small molecules, ωB97M-V missed three of our five marks. Its reaction enthalpies are off by 7 kJ/mol on average (8%) in 27 cases with no transition metal, which passed, and by 20 (24%) in 14 with one, which missed. Its 16 rates of abstraction are off threefold on average, which passed. Its 12 other rates are off twentyfold, and their changes between like cases by 106%, which missed. The worst are its only two of transition metals: Ti(NMe2)4 with NH3 is ten million times too slow, for no known reason, and Fe(CO)4 with H2, which changes spin, 20,000 times too fast. Its 20 activation energies are off by 7 kJ/mol (42%), which missed. In that order CCSD(T), which lacks that Ti case, is off by 6%, 16%, elevenfold, eightfold and 21%. Four more cases have no calculated rate. Nearly all the rates are of silanes and germanes, and none is of Mo, W, Ru, Rh or Ir, nor of an exchange between centres, a silylation, an addition to an oxo or a transfer of O.", "In 47 random cases with a rate, most of them small, a separate search from other random starts gave one over ten times higher in 1 (2%), by 300,000 times, and over ten times lower in 2.", "DFT refines only the potential's lowest saddle for a stage, unless that fails. "], "molecules": {"MoOCl3": {"spin": "doublet", "reacting_bonds": ["Mo–Cl 2.24 Å, order 1.09"], "charges_e": ["Mo +0.76"], "dipole_D": 0.93, "symmetry_number": 1}, "SiCl3": {"spin": "doublet", "dipole_D": 0.59, "symmetry_number": 3}, "MoOCl2": {"spin": "triplet", "other_spins_over_it_kJ_mol": {"singlet, as one determinant that mixes spins (⟨S²⟩ is 0.89 in ωB97M-V), so the pure spin's gap can be twice this": {"ωB97M-V": 27.1, "PW6B95-D3(BJ)": 25.4, "PBE0-D3(BJ)": 28.3, "r²SCAN-D4": 24.1}}, "charges_e": ["Mo +0.73"], "dipole_D": 0.26, "symmetry_number": 2}, "SiCl4": {"spin": "singlet", "reacting_bonds": ["Si–Cl 2.02 Å, order 1.25"], "charges_e": ["Si +0.34"], "dipole_D": 0.01, "symmetry_number": 12}}, "reaction_enthalpy_at_298_K_kJ_mol": {"ωB97M-V": -151.6, "PW6B95-D3(BJ)": -122.3, "PBE0-D3(BJ)": -120.1, "r²SCAN-D4": -97.6, "CCSD(T)": -139.7, "range": "54.0 kJ/mol, 43% of their mean size", "signs": "agree"}, "of_which_zero_point_kJ_mol": 1.8, "reaction_entropy_at_298_K_J_mol_K": -26.5, "ωB97M-V_reaction_free_energy_at_1_bar_kJ_mol": {"100 °C": -141.9, "200 °C": -139.7, "300 °C": -137.4, "400 °C": -135.2}, "paths": [{"whole_spin": "triplet", "tries": 264, "path": "The lowest found. A lower one may exist.", "stages": [{"saddle_between": "the reactants' complex and the products' complex, by descents in DFT", "imaginary_mode_cm-1": "50i", "enthalpy_over_the_free_reactants_at_298_K_kJ_mol": {"ωB97M-V": -50.4, "PW6B95-D3(BJ)": -51.4, "PBE0-D3(BJ)": -51.7, "r²SCAN-D4": -41.2, "CCSD(T)": -44.8, "range": "10.5 kJ/mol, 22% of their mean size", "signs": "agree"}, "of_which_zero_point_kJ_mol": 4.1, "entropy_at_298_K_J_mol_K": -196.0, "parting": ["Mo–Cl 2.33 Å, order 0.79"], "forming": ["Si–Cl 2.61 Å, order 0.38"], "other_bonds_between_the_two": ["Mo–Si 2.74 Å, order 0.46"], "charge_on_the_first_reactants_atoms_e": -0.1, "spin_on_them": 1.57, "structure_Å": "Mo 0.00 0.00 0.00; Cl -0.28 -0.06 2.26; Cl 1.30 -1.93 -0.06; Cl -2.21 -0.03 -0.49; O 0.75 1.40 -0.38; Cl -0.93 -2.93 -2.44; Si 0.27 -1.33 -2.38; Cl 2.08 -1.70 -3.18; Cl -0.50 0.20 -3.48"}], "lowest_complexes_found": [{"what": "the products' complex", "enthalpy_over_the_free_reactants_at_298_K_kJ_mol": {"ωB97M-V": -167.2, "PW6B95-D3(BJ)": -138.7, "PBE0-D3(BJ)": -134.1, "r²SCAN-D4": -106.8, "range": "60.4 kJ/mol, 44% of their mean size", "signs": "agree"}, "entropy_at_298_K_J_mol_K": -173.5, "parting": ["Mo–Cl 2.72 Å, order 0.30"], "forming": ["Si–Cl 2.07 Å, order 1.04"], "charge_on_the_first_reactants_atoms_e": -0.22, "spin_on_them": 1.97}, {"what": "the reactants' complex", "enthalpy_over_the_free_reactants_at_298_K_kJ_mol": {"ωB97M-V": -51.2, "PW6B95-D3(BJ)": -55.3, "PBE0-D3(BJ)": -55.0, "r²SCAN-D4": -46.9, "range": "8.4 kJ/mol, 16% of their mean size", "signs": "agree"}, "entropy_at_298_K_J_mol_K": -183.0, "parting": ["Mo–Cl 2.28 Å, order 1.00"], "forming": ["Si–Cl 3.13 Å, order 0.08"], "other_bonds_between_the_two": ["Mo–Si 2.76 Å, order 0.43"], "charge_on_the_first_reactants_atoms_e": -0.14, "spin_on_them": 1.47}]}], "rates": {"°C": [100, 200, 300, 400], "log10_rate_constant_cm3_per_molecule_and_s": {"ωB97M-V": [-9.9, -11.0, -11.9, -12.5], "PW6B95-D3(BJ)": [-9.9, -10.9, -11.8, -12.4], "PBE0-D3(BJ)": [-9.9, -10.9, -11.8, -12.4], "r²SCAN-D4": [-11.0, -12.0, -12.7, -13.2], "CCSD(T)": [-10.5, -11.6, -12.4, -12.9], "range": [1.1, 1.1, 0.9, 0.8]}, "ωB97M-V_log10_chance_per_collision": [-0.3, -1.5, -2.4, -3.0], "ωB97M-V_limited_at_300_°C_by": "a saddle", "ωB97M-V_tunnelling_factor_at_the_highest_saddle": [1.0, 1.0, 1.0, 1.0]}, "doubts": ["Some of these results are doubtful; see the notes after them."], "notes_on_the_results": {"doubts": ["Its highest saddle lies below the free reactants in electronic energy, where transition-state theory overstates the rate. No barrier was sought on the way into the complex before it."]}, "run_times": ["search over shapes, conformers and spins, with the learned potential OrbMol-v2, 4 runs (4 to 5 atoms): 10 to 19 s each on 4 vCPUs (AMD EPYC, Intel Xeon).", "ωB97X-D3(BJ) relaxations and vibrations, and single points in four functionals, in PySCF, 2 runs (4 to 5 atoms): 403 to 859 s each on 16 vCPUs (AMD EPYC, Intel Xeon).", "ωB97X-D3(BJ) relaxations and vibrations, and single points in four functionals, in PySCF (4 atoms): 217 s on 4 vCPUs (AMD EPYC).", "ωB97X-D3(BJ) relaxations and vibrations, and single points in four functionals, in PySCF (5 atoms): 105 s on 8 vCPUs (AMD EPYC).", "search for a reaction's path, with the learned potential OrbMol-v2, 2 runs (9 atoms): 195 to 525 s each on 16 vCPUs (AMD EPYC).", "ωB97X-D3(BJ) saddle search and vibrations, and single points in four functionals, in PySCF (9 atoms): 3,650 s on 16 vCPUs (AMD EPYC).", "ωB97X-D3(BJ) relaxation of a complex, its vibrations, and single points in four functionals, in PySCF, 2 runs (9 atoms): 1,398 to 1,433 s each on 16 vCPUs (AMD EPYC).", "CCSD(T) in a triple-zeta basis, and MP2 in that and a quadruple-zeta one, in PySCF (9 atoms): 21,089 s on 32 vCPUs (Intel Xeon).", "CCSD(T) in a triple-zeta basis, and MP2 in that and a quadruple-zeta one, in PySCF (5 atoms): 1,049 s on 16 vCPUs (AMD EPYC).", "CCSD(T) in a triple-zeta basis, and MP2 in that and a quadruple-zeta one, in PySCF, 3 runs (4 to 5 atoms): 164 to 668 s each on 8 vCPUs (AMD EPYC)."]}